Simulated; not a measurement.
{"series": "Wet etching by HF with H₃O⁺, with 3 further water molecules: SiF₃ bound to a metal through O", "what_changes": "the group that leaves", "about": "These values are gathered from the members' own records, and the series may have further members that aren't given here. A pair of members is compared in the methods that have both. The methods disagree on it if two put it in opposite orders, each by more than any stated margin, and it's otherwise too close to tell if one is within that margin. Signs are counted likewise. A percentage is null where the mean size is within the margin. Agreement between methods doesn't show that they're right.", "quantities": [{"quantity": "the free-energy barrier at 25 °C, in kJ/mol, as the largest rise from the separate reactants, their complex or an intermediate", "methods_and_checks": ["Each cluster is a free molecule, whose name gives the bond that breaks after a dash, or as atoms 1 and 2 of its SMILES, and one step's rate isn't a film's etch rate. The functionals' values are def2-TZVPD single points by PySCF 2.15.1, in SMD water unless another continuum is named, on B3LYP-D4's structures, which a learned potential proposed, and with B3LYP-D4's vibrations. Any CCSD(T) is Psi4 1.11's DLPNO, with MP2's correction to the basis limit and ωB97M-V's solvation. The separate reactants are the cluster alone, and the etchant with its waters, each at 1 mol/L but for water, which is pure. Every method's barrier is along the path whose top is the lowest found by ωB97M-V, though it may start from a minimum beside that path, and every method's highest free energy is on that same path, which needn't be the lowest by the other methods. These calculations missed their check against measurements. ωB97M-V's barriers are 13 kJ/mol (17%) off on average for molecules in water, and order 49 of 53 clearly different pairs rightly, but its differences are about as far off as the measured ones are large. Against films' etch rates it's 27 kJ/mol (30%) off for Si, Ge and their compounds, and 44 (54%) too low for metals' oxides. It orders only 24 of 35 clear pairs of films rightly, and wrongly makes nitride faster than silica in dilute HF, and Ge slower than Si in H₂O₂.", "A metal starts with at most four neighbours here, fewer than it has in many solids, and so may react far more easily than its film. Its levels include its uptake of water, which is taken to be fast, so they aren't like for like with a nonmetal's. It can take up only the case's own few waters, which it shares with any second metal, so it may still have too few.", "The etchant's parts start together, and the cost of bringing them together from a dilute bath is left out."], "members": [{"member": "SiF₃–OAl(OH)₂(H₂O)", "note": "Associative. Its zero leaves out the coming together of HF and H₃O⁺ from a dilute bath, whose free energy is +21 kJ/mol by ωB97M-V at 1 mol/L, from three waters round each.", "ωB97M-V": 46.6, "PBE0-D3(BJ)": 47.3, "r²SCAN-D4": 50.2, "LC-ωPBE-D3(BJ)": 51.4, "ωB97M-V in C-PCM": 42.8}, {"member": "SiF₃–OAl(OH)₃⁻", "note": "Associative. Its zero leaves out the coming together of HF and H₃O⁺ from a dilute bath, whose free energy is +21 kJ/mol by ωB97M-V at 1 mol/L, from three waters round each.", "ωB97M-V": 41.5, "PBE0-D3(BJ)": 40.6, "r²SCAN-D4": 41.3, "LC-ωPBE-D3(BJ)": 45.5, "ωB97M-V in C-PCM": 39.6}, {"member": "SiF₃–OGa(OH)₂(H₂O)", "note": "Associative. Its zero leaves out the coming together of HF and H₃O⁺ from a dilute bath, whose free energy is +21 kJ/mol by ωB97M-V at 1 mol/L, from three waters round each.", "ωB97M-V": 39.5, "PBE0-D3(BJ)": 40.4, "r²SCAN-D4": 42.3, "LC-ωPBE-D3(BJ)": 46.6, "ωB97M-V in C-PCM": 35.6}, {"member": "SiF₃–OTi(OH)₃", "note": "Associative. Its zero leaves out the coming together of HF and H₃O⁺ from a dilute bath, whose free energy is +21 kJ/mol by ωB97M-V at 1 mol/L, from three waters round each.", "ωB97M-V": 32.7, "PBE0-D3(BJ)": 41.7, "r²SCAN-D4": 43.2, "LC-ωPBE-D3(BJ)": 34.6, "ωB97M-V in C-PCM": 37.7}, {"member": "SiF₃–OZr(OH)₃", "note": "Associative. Its zero leaves out the coming together of HF and H₃O⁺ from a dilute bath, whose free energy is +21 kJ/mol by ωB97M-V at 1 mol/L, from three waters round each.", "ωB97M-V": 36.7, "PBE0-D3(BJ)": 42.9, "r²SCAN-D4": 40.7, "LC-ωPBE-D3(BJ)": 39.5, "ωB97M-V in C-PCM": 35.9}, {"member": "SiF₃–OHf(OH)₃", "note": "Associative. Its zero leaves out the coming together of HF and H₃O⁺ from a dilute bath, whose free energy is +21 kJ/mol by ωB97M-V at 1 mol/L, from three waters round each.", "ωB97M-V": 37.1, "PBE0-D3(BJ)": 42.9, "r²SCAN-D4": 38.7, "LC-ωPBE-D3(BJ)": 40.0, "ωB97M-V in C-PCM": 42.3}, {"member": "SiF₃–OSn(OH)₃", "note": "Associative. Its zero leaves out the coming together of HF and H₃O⁺ from a dilute bath, whose free energy is +21 kJ/mol by ωB97M-V at 1 mol/L, from three waters round each.", "ωB97M-V": 30.5, "PBE0-D3(BJ)": 30.0, "r²SCAN-D4": 30.6, "LC-ωPBE-D3(BJ)": 35.0, "ωB97M-V in C-PCM": 30.8}], "agreement": {"margin": 4.0, "all methods": {"on_each_member's_sign": {"agree": 7, "disagree": 0}, "on_each_pair's_order": {"agree": 8, "disagree": 2, "too_close_to_tell": 11}}, "PBE0-D3(BJ) against ωB97M-V": {"on_each_member's_sign": {"agree": 7, "disagree": 0}, "on_each_pair's_order": {"agree": 10, "disagree": 0, "too_close_to_tell": 11}, "mean_difference": 3.03, "mean_absolute_difference_as_percent_of_the_mean_size": 9.1, "mean_absolute_difference_in_changes_between_members_as_percent_of_their_mean_size": 70.2}, "r²SCAN-D4 against ωB97M-V": {"on_each_member's_sign": {"agree": 7, "disagree": 0}, "on_each_pair's_order": {"agree": 10, "disagree": 1, "too_close_to_tell": 10}, "mean_difference": 3.2, "mean_absolute_difference_as_percent_of_the_mean_size": 8.6, "mean_absolute_difference_in_changes_between_members_as_percent_of_their_mean_size": 61.0}, "LC-ωPBE-D3(BJ) against ωB97M-V": {"on_each_member's_sign": {"agree": 7, "disagree": 0}, "on_each_pair's_order": {"agree": 15, "disagree": 0, "too_close_to_tell": 6}, "mean_difference": 4.0, "mean_absolute_difference_as_percent_of_the_mean_size": 10.6, "mean_absolute_difference_in_changes_between_members_as_percent_of_their_mean_size": 30.9}, "ωB97M-V in C-PCM against ωB97M-V": {"on_each_member's_sign": {"agree": 7, "disagree": 0}, "on_each_pair's_order": {"agree": 9, "disagree": 0, "too_close_to_tell": 12}, "mean_difference": 0.0143, "mean_absolute_difference_as_percent_of_the_mean_size": 7.9, "mean_absolute_difference_in_changes_between_members_as_percent_of_their_mean_size": 68.6}}}, {"quantity": "the path's highest free energy above the separate reactants at 25 °C, in kJ/mol", "methods_and_checks": ["Each cluster is a free molecule, whose name gives the bond that breaks after a dash, or as atoms 1 and 2 of its SMILES, and one step's rate isn't a film's etch rate. The functionals' values are def2-TZVPD single points by PySCF 2.15.1, in SMD water unless another continuum is named, on B3LYP-D4's structures, which a learned potential proposed, and with B3LYP-D4's vibrations. Any CCSD(T) is Psi4 1.11's DLPNO, with MP2's correction to the basis limit and ωB97M-V's solvation. The separate reactants are the cluster alone, and the etchant with its waters, each at 1 mol/L but for water, which is pure. Every method's barrier is along the path whose top is the lowest found by ωB97M-V, though it may start from a minimum beside that path, and every method's highest free energy is on that same path, which needn't be the lowest by the other methods. These calculations missed their check against measurements. ωB97M-V's barriers are 13 kJ/mol (17%) off on average for molecules in water, and order 49 of 53 clearly different pairs rightly, but its differences are about as far off as the measured ones are large. Against films' etch rates it's 27 kJ/mol (30%) off for Si, Ge and their compounds, and 44 (54%) too low for metals' oxides. It orders only 24 of 35 clear pairs of films rightly, and wrongly makes nitride faster than silica in dilute HF, and Ge slower than Si in H₂O₂.", "A metal starts with at most four neighbours here, fewer than it has in many solids, and so may react far more easily than its film. Its levels include its uptake of water, which is taken to be fast, so they aren't like for like with a nonmetal's. It can take up only the case's own few waters, which it shares with any second metal, so it may still have too few.", "The etchant's parts start together, and the cost of bringing them together from a dilute bath is left out."], "members": [{"member": "SiF₃–OAl(OH)₂(H₂O)", "ωB97M-V": -35.8, "PBE0-D3(BJ)": -10.8, "r²SCAN-D4": -26.5, "LC-ωPBE-D3(BJ)": -25.7, "ωB97M-V in C-PCM": -36.3}, {"member": "SiF₃–OAl(OH)₃⁻", "ωB97M-V": -25.8, "PBE0-D3(BJ)": -3.9, "r²SCAN-D4": -20.1, "LC-ωPBE-D3(BJ)": -15.9, "ωB97M-V in C-PCM": -37.6}, {"member": "SiF₃–OGa(OH)₂(H₂O)", "ωB97M-V": -30.7, "PBE0-D3(BJ)": -7.4, "r²SCAN-D4": -28.0, "LC-ωPBE-D3(BJ)": -16.4, "ωB97M-V in C-PCM": -32.0}, {"member": "SiF₃–OTi(OH)₃", "ωB97M-V": -3.1, "PBE0-D3(BJ)": 26.7, "r²SCAN-D4": 13.6, "LC-ωPBE-D3(BJ)": 9.1, "ωB97M-V in C-PCM": 5.3}, {"member": "SiF₃–OZr(OH)₃", "ωB97M-V": -51.7, "PBE0-D3(BJ)": -18.9, "r²SCAN-D4": -34.9, "LC-ωPBE-D3(BJ)": -39.6, "ωB97M-V in C-PCM": -57.7}, {"member": "SiF₃–OHf(OH)₃", "ωB97M-V": -59.3, "PBE0-D3(BJ)": -25.7, "r²SCAN-D4": -41.8, "LC-ωPBE-D3(BJ)": -46.7, "ωB97M-V in C-PCM": -63.5}, {"member": "SiF₃–OSn(OH)₃", "ωB97M-V": -42.6, "PBE0-D3(BJ)": -19.3, "r²SCAN-D4": -41.1, "LC-ωPBE-D3(BJ)": -31.7, "ωB97M-V in C-PCM": -34.8}], "agreement": {"margin": 4.0, "all methods": {"on_each_member's_sign": {"agree": 5, "disagree": 0, "too_close_to_tell": 2}, "on_each_pair's_order": {"agree": 13, "disagree": 2, "too_close_to_tell": 6}}, "PBE0-D3(BJ) against ωB97M-V": {"on_each_member's_sign": {"agree": 5, "disagree": 0, "too_close_to_tell": 2}, "on_each_pair's_order": {"agree": 18, "disagree": 0, "too_close_to_tell": 3}, "mean_difference": 27.1, "mean_absolute_difference_as_percent_of_the_mean_size": 76.2, "mean_absolute_difference_in_changes_between_members_as_percent_of_their_mean_size": 26.1}, "r²SCAN-D4 against ωB97M-V": {"on_each_member's_sign": {"agree": 6, "disagree": 0, "too_close_to_tell": 1}, "on_each_pair's_order": {"agree": 18, "disagree": 1, "too_close_to_tell": 2}, "mean_difference": 10.0, "mean_absolute_difference_as_percent_of_the_mean_size": 28.2, "mean_absolute_difference_in_changes_between_members_as_percent_of_their_mean_size": 37.5}, "LC-ωPBE-D3(BJ) against ωB97M-V": {"on_each_member's_sign": {"agree": 6, "disagree": 0, "too_close_to_tell": 1}, "on_each_pair's_order": {"agree": 20, "disagree": 0, "too_close_to_tell": 1}, "mean_difference": 11.7, "mean_absolute_difference_as_percent_of_the_mean_size": 33.0, "mean_absolute_difference_in_changes_between_members_as_percent_of_their_mean_size": 8.4}, "ωB97M-V in C-PCM against ωB97M-V": {"on_each_member's_sign": {"agree": 6, "disagree": 0, "too_close_to_tell": 1}, "on_each_pair's_order": {"agree": 16, "disagree": 1, "too_close_to_tell": 4}, "mean_difference": -1.09, "mean_absolute_difference_as_percent_of_the_mean_size": 16.1, "mean_absolute_difference_in_changes_between_members_as_percent_of_their_mean_size": 39.6}}}]}